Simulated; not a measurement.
{"subject": "Diffusion of O along the Σ5 (001) twist boundary of Rh (fcc)", "series": ["Solutes and the host's own atoms diffusing along the Σ5 (001) twist boundary of Rh (fcc), in which the moving element changes", "Diffusion of O along grain boundaries of Rh (fcc), in which the boundary changes", "Diffusion of O along the Σ5 (001) twist boundary of metals, in which the host changes"], "method": "Plane-wave PAW r²SCAN, at a cutoff of 540 eV, with no spin–orbit coupling, zero-point energy, tunnelling or entropy. The periodic cell has 150 sites and one defect, 8.5 Å from its images. Its size is fixed, as are the atoms at its second boundary, 13.6 Å away on one side and 15.4 Å on the other side. The perfect crystal's cell has 108 sites, and meshes that are about as dense. A learned potential proposed the defect's forms and the hops between them, some of several atoms at once, within about 4.5 Å of the boundary. An optimiser of ours then relaxed on r²SCAN's forces the forms that might be lowest, and the forms and saddles of the lowest routes, aiming at 0.03 eV/Å, on 5 k-points and with a Gaussian smearing of 0.25 eV. Those runs had no spin. Hops in which atoms pass from site to site in a ring round the cell were left out. Each relaxed hop was traced from end to end, in steps that move no atom by more than about 1 Å, so a short one may have no points but its ends and its top. No frequencies were calculated. Each energy is a single point on 27 k-points, with a search for lower electronic states, extrapolated from a smearing of 0.15 eV. There the program solves a few k-points and interpolates to the rest, and the search's trials take a coarser mesh. The other methods are such single points on r²SCAN's deciding structures, on 27 k-points, scaled to their own volume of Rh: PBEsol (510 eV, lengths × 0.9943) and RPBE (510 eV, lengths × 1.0142). Lengths, charges and moments are r²SCAN's. A route is a chain of hops that carries O on without end, at least partly along the named direction, and its migration barrier is its highest point over that defect's lowest form. Each activation energy counts from the lowest state in its own cell, so where the boundary binds the mover it can have a higher one than the crystal and still carry more. An activation energy adds the cost of forming that defect from the lowest state of O in the same cell, with the host's atoms taken from or given to the perfect crystal. O was made to travel only as an interstitial.", "known_errors": "In random cases without a gap, a second search, twice as hard and on another potential, changed the easiest direction's value by 0.03 eV on average (2% of the mean value), and by over 0.1 eV in 4 of 32, and the other direction's by 0.02 eV on average (1% of the mean value), and by over 0.1 eV in 3 of 32. In tests, mostly of metals' grain boundaries, a new search in a cell of about twice the area changed the easiest direction's value by 0.15 eV on average (8% of the mean value), and by over 0.1 eV in 7 of 12, and the other direction's by 0.13 eV on average (6% of the mean value), and by over 0.1 eV in 3 of 11. One ordered boundary or interface at 0 K isn't a real one, which is more disordered and has many routes.", "lab_check": "This sort missed its lab check, of activation energies in metals. Differences between guests in one metal were off by 0.41 eV, or 148% of their measured size. Differences between metals' self-diffusion were off by 0.50 eV, or 54% of their measured size. Most guests' measurements are of the triple product, which includes segregation, and were compared with the route's top over the guest in the perfect crystal. The median of three of our higher-energy boundaries stood for a polycrystal. Each was taken in its easiest direction, though a real polycrystal needs the harder ones too.", "clean_boundary": {"method": "r²SCAN", "crystal": "fcc", "sigma": 5, "disorientation_deg": 36.87, "energy_J_m2": 1.203, "excess_volume_A": 0.25, "work_of_separation_J_m2": 4.09, "roomiest_hole_radius_A": 2.0, "roomiest_hole_radius_in_the_bulk_A": 1.9, "repeat_in_coincidence_cells": 1, "found_by": "A search of 1,241 trials on interatomic potentials, ranked by the learned PET-MAD, varied the grains' slide, the boundary's number of atoms and its repeat, at the crystal's composition. r²SCAN relaxed the lowest candidates, and this is the lowest of those that ended soundly, or the simplest that ties with it. Another form lies within 3% of its energy."}, "in_the_perfect_crystal": [{"defect": "O on a site", "searched": {"PET-MAD": {"starts": 5, "forms": 1}, "r²SCAN": {"forms": 1}}, "forms": [{"form": "A", "O": {"neighbours_A": {"Rh": [1.97, 1.97, 1.97]}, "next_atom_beyond_those_A": 2.9, "Voronoi_volume_A3": 12.9, "from_the_nearest_Rh_site_A": 1.05, "Bader_charge_e": -0.8}, "over_the_lowest_form_eV": {"r²SCAN": 0.0}}], "lowest_form_over_the_lowest_state_of_O_here_eV": {"r²SCAN": 0.28, "PBEsol": 0.25, "RPBE": 0.17}}, {"defect": "O as an interstitial", "searched": {"PET-MAD": {"starts": 23, "forms": 2, "paths": 8}, "r²SCAN": {"forms": 2, "paths": 1}}, "forms": [{"form": "A", "O": {"neighbours_A": {"Rh": [1.91, 1.91, 1.91, 1.91]}, "next_atom_beyond_those_A": 3.17, "Voronoi_volume_A3": 10.2, "Bader_charge_e": -0.87}, "over_the_lowest_form_eV": {"r²SCAN": 0.0}}, {"form": "B", "O": {"neighbours_A": {"Rh": [2.05, 2.05, 2.05, 2.05, 2.05, 2.05]}, "next_atom_beyond_those_A": 3.33, "Voronoi_volume_A3": 8.6, "Bader_charge_e": -0.92}, "over_the_lowest_form_eV": {"r²SCAN": 0.99}}], "lowest_form_over_the_lowest_state_of_O_here_eV": {"r²SCAN": 0.0, "PBEsol": 0.0, "RPBE": 0.0}, "main_hops": [{"hop": 1, "between_forms": ["A", "B"], "atoms_that_move_A": [["O", 1.64]], "O_at_the_top": {"neighbours_A": {"Rh": [1.88, 1.88, 1.88]}, "next_atom_beyond_those_A": 2.52, "Voronoi_volume_A3": 9.6, "Bader_charge_e": -0.89}, "top_over_its_two_ends_eV": {"r²SCAN": [1.53, 0.53]}, "top_over_the_lowest_form_eV": {"r²SCAN": 1.53}}], "lowest_route_in_any_direction": {"hops_in_a_repeat": 2, "repeat_A": 2.69, "highest_hop": 1, "migration_barrier_eV": {"r²SCAN": 1.53, "PBEsol": 1.48, "RPBE": 1.33}}}], "at_the_boundary": [{"defect": "O on a site", "searched": {"PET-MAD": {"starts": 36, "forms": 20}, "r²SCAN": {"forms": 2}}, "forms": [{"form": "A", "O": {"height_A": 0.41, "neighbours_A": {"Rh": [1.97, 2.01, 2.12, 2.28]}, "next_atom_beyond_those_A": 2.86, "Voronoi_volume_A3": 13.2, "from_the_nearest_Rh_site_A": 1.05, "Bader_charge_e": -0.85}, "over_the_lowest_form_eV": {"r²SCAN": 0.0}}, {"form": "B", "O": {"height_A": 0.41, "neighbours_A": {"Rh": [1.97, 2.0, 2.11, 2.32]}, "next_atom_beyond_those_A": 2.87, "Voronoi_volume_A3": 13.3, "from_the_nearest_Rh_site_A": 1.04, "Bader_charge_e": -0.85}, "over_the_lowest_form_eV": {"r²SCAN": 0.0}}], "lowest_form_over_the_lowest_state_of_O_here_eV": {"r²SCAN": 0.3, "PBEsol": 0.35, "RPBE": 0.25}}, {"defect": "O as an interstitial", "searched": {"PET-MAD": {"starts": 136, "forms": 107, "paths": 631}, "r²SCAN": {"forms": 10, "paths": 13, "further_tops_looked_at": 23}}, "forms": [{"form": "A", "O": {"height_A": 0.0, "neighbours_A": {"Rh": [1.94, 1.94, 1.94, 1.94]}, "next_atom_beyond_those_A": 3.18, "Voronoi_volume_A3": 11.2, "Bader_charge_e": -0.87}, "over_the_lowest_form_eV": {"r²SCAN": 0.0}}, {"form": "B", "O": {"height_A": 0.0, "neighbours_A": {"Rh": [1.94, 1.94, 1.94, 1.94]}, "next_atom_beyond_those_A": 3.18, "Voronoi_volume_A3": 11.2, "Bader_charge_e": -0.87}, "over_the_lowest_form_eV": {"r²SCAN": 0.01}}, {"form": "C", "O": {"height_A": 0.01, "neighbours_A": {"Rh": [1.92, 1.95, 2.0, 2.02]}, "next_atom_beyond_those_A": 2.75, "Voronoi_volume_A3": 10.6, "Bader_charge_e": -0.88}, "over_the_lowest_form_eV": {"r²SCAN": 0.31}}, {"form": "D", "O": {"height_A": 0.01, "neighbours_A": {"Rh": [1.92, 1.95, 2.0, 2.02]}, "next_atom_beyond_those_A": 2.74, "Voronoi_volume_A3": 10.6, "Bader_charge_e": -0.88}, "over_the_lowest_form_eV": {"r²SCAN": 0.32}}, {"form": "E", "O": {"height_A": 0.0, "neighbours_A": {"Rh": [1.91, 1.94, 2.0, 2.02]}, "next_atom_beyond_those_A": 2.75, "Voronoi_volume_A3": 10.6, "Bader_charge_e": -0.88}, "over_the_lowest_form_eV": {"r²SCAN": 0.32}}, {"form": "F", "O": {"height_A": 0.0, "neighbours_A": {"Rh": [1.92, 1.95, 2.0, 2.02]}, "next_atom_beyond_those_A": 2.73, "Voronoi_volume_A3": 10.6, "Bader_charge_e": -0.88}, "over_the_lowest_form_eV": {"r²SCAN": 0.33}}, {"form": "G", "O": {"height_A": 0.01, "neighbours_A": {"Rh": [1.92, 1.95, 2.0, 2.02]}, "next_atom_beyond_those_A": 2.73, "Voronoi_volume_A3": 10.6, "Bader_charge_e": -0.88}, "over_the_lowest_form_eV": {"r²SCAN": 0.33}}, {"form": "H", "O": {"height_A": 0.01, "neighbours_A": {"Rh": [1.92, 1.94, 2.0, 2.02]}, "next_atom_beyond_those_A": 2.74, "Voronoi_volume_A3": 10.6, "Bader_charge_e": -0.88}, "over_the_lowest_form_eV": {"r²SCAN": 0.33}}], "lowest_form_over_the_lowest_state_of_O_here_eV": {"r²SCAN": 0.0, "PBEsol": 0.0, "RPBE": 0.0}, "main_hops": [{"hop": 1, "between_forms": ["F", "C"], "atoms_that_move_A": [["O", 1.48]], "O_at_the_top": {"height_A": 0.0, "neighbours_A": {"Rh": [2.03, 2.03, 2.07, 2.08]}, "next_atom_beyond_those_A": 2.48, "Voronoi_volume_A3": 9.9, "Bader_charge_e": -0.92}, "top_over_its_two_ends_eV": {"r²SCAN": [0.38, 0.4]}, "top_over_the_lowest_form_eV": {"r²SCAN": 0.71}}, {"hop": 2, "between_forms": ["D", "E"], "atoms_that_move_A": [["O", 1.49]], "O_at_the_top": {"height_A": 0.01, "neighbours_A": {"Rh": [2.03, 2.03, 2.07, 2.07]}, "next_atom_beyond_those_A": 2.49, "Voronoi_volume_A3": 9.9, "Bader_charge_e": -0.92}, "top_over_its_two_ends_eV": {"r²SCAN": [0.41, 0.4]}, "top_over_the_lowest_form_eV": {"r²SCAN": 0.72}}, {"hop": 3, "between_forms": ["B", "F"], "atoms_that_move_A": [["O", 1.99]], "O_at_the_top": {"height_A": 0.26, "neighbours_A": {"Rh": [1.95, 1.97, 1.98]}, "next_atom_beyond_those_A": 2.45, "Voronoi_volume_A3": 10.2, "Bader_charge_e": -0.89}, "top_over_its_two_ends_eV": {"r²SCAN": [0.8, 0.49]}, "top_over_the_lowest_form_eV": {"r²SCAN": 0.81}}, {"hop": 4, "between_forms": ["A", "E"], "atoms_that_move_A": [["O", 2.0]], "O_at_the_top": {"height_A": 0.26, "neighbours_A": {"Rh": [1.95, 1.96, 1.97]}, "next_atom_beyond_those_A": 2.45, "Voronoi_volume_A3": 10.2, "Bader_charge_e": -0.89}, "top_over_its_two_ends_eV": {"r²SCAN": [0.82, 0.49]}, "top_over_the_lowest_form_eV": {"r²SCAN": 0.82}}, {"hop": 5, "between_forms": ["E", "F"], "atoms_that_move_A": [["O", 1.99]], "O_at_the_top": {"height_A": 0.24, "neighbours_A": {"Rh": [1.85, 1.86, 1.89]}, "next_atom_beyond_those_A": 2.63, "Voronoi_volume_A3": 11.4, "Bader_charge_e": -0.86}, "top_over_its_two_ends_eV": {"r²SCAN": [0.88, 0.88]}, "top_over_the_lowest_form_eV": {"r²SCAN": 1.2}}, {"hop": 6, "between_forms": ["D", "C"], "atoms_that_move_A": [["O", 1.98]], "O_at_the_top": {"height_A": 0.25, "neighbours_A": {"Rh": [1.85, 1.86, 1.88]}, "next_atom_beyond_those_A": 2.64, "Voronoi_volume_A3": 11.4, "Bader_charge_e": -0.86}, "top_over_its_two_ends_eV": {"r²SCAN": [0.89, 0.9]}, "top_over_the_lowest_form_eV": {"r²SCAN": 1.21}}, {"hop": 7, "between_forms": ["H", "G"], "atoms_that_move_A": [["O", 2.0]], "O_at_the_top": {"height_A": 0.26, "neighbours_A": {"Rh": [1.84, 1.86, 1.88]}, "next_atom_beyond_those_A": 2.65, "Voronoi_volume_A3": 11.4, "Bader_charge_e": -0.86}, "top_over_its_two_ends_eV": {"r²SCAN": [0.88, 0.89]}, "top_over_the_lowest_form_eV": {"r²SCAN": 1.21}}], "lowest_route_along_[310]": {"hops_in_a_repeat": 4, "repeat_A": {"[310]": 6.01, "[-130]": 0.0}, "highest_hop": 6, "migration_barrier_eV": {"r²SCAN": 1.21, "PBEsol": 1.24, "RPBE": 1.03}}, "lowest_route_along_[-130]": {"hops_in_a_repeat": 6, "repeat_A": {"[310]": 0.0, "[-130]": 6.01}, "highest_hop": 7, "migration_barrier_eV": {"r²SCAN": 1.21, "PBEsol": 1.24, "RPBE": 1.03}}}], "result": {"in the perfect crystal": {"carried_in_r²SCAN_by": "O as an interstitial", "activation_energy_eV": {"r²SCAN": 1.53, "PBEsol": 1.48, "RPBE": 1.33}}, "along [310]": {"carried_in_r²SCAN_by": "O as an interstitial", "activation_energy_eV": {"r²SCAN": 1.21, "PBEsol": 1.24, "RPBE": 1.03}}, "along [-130]": {"carried_in_r²SCAN_by": "O as an interstitial", "activation_energy_eV": {"r²SCAN": 1.21, "PBEsol": 1.24, "RPBE": 1.03}}, "segregation_energy_eV_negative_if_bound": {"r²SCAN": -1.34, "PBEsol": -1.49, "RPBE": -1.27}, "easiest_top_over_the_lowest_state_in_the_perfect_crystal_eV": {"r²SCAN": -0.13, "PBEsol": -0.25, "RPBE": -0.24}, "easiest_direction_less_the_perfect_crystal_eV": {"r²SCAN": -0.32, "PBEsol": -0.25, "RPBE": -0.3}, "agreement": "The methods agree on the sign. In r²SCAN, PBEsol and RPBE the activation energy is lower along the boundary. They span 0.07 eV, or 22% of the largest.", "with_the_segregation_energy_counted": {"about": "That difference plus the segregation energy is the change in the activation energy of the flux of O, while it's dilute and in equilibrium with the perfect crystal. A strongly bound one soon fills its sites, and then gains less.", "easiest_direction_less_the_perfect_crystal_eV": {"r²SCAN": -1.66, "PBEsol": -1.73, "RPBE": -1.57}, "agreement": "The methods agree on the sign. In r²SCAN, PBEsol and RPBE that flux has a lower activation energy along the boundary. They span 0.16 eV, or 9% of the largest."}, "log10_rates": {"about": "The common logarithm of (kT/h) exp(−E/kT), per second, with that activation energy as E. The prefactor is assumed, and entropies and correlation are left out, so it may be off by a few powers of ten.", "at_100_C": {"easiest direction": {"r²SCAN": -3.5, "PBEsol": -3.9, "RPBE": -1.0, "spread": 2.9}, "perfect crystal": {"r²SCAN": -7.8, "PBEsol": -7.1, "RPBE": -5.1, "spread": 2.7}}, "at_400_C": {"easiest direction": {"r²SCAN": 4.1, "PBEsol": 3.9, "RPBE": 5.4, "spread": 1.5}, "perfect crystal": {"r²SCAN": 1.7, "PBEsol": 2.1, "RPBE": 3.2, "spread": 1.5}}}}, "structures": {"of": "O as an interstitial, at the boundary, relaxed in r²SCAN", "cell_A": [[6.0093, 6.0093, 0.0], [-6.0093, 6.0093, 0.0], [-1.7949, 2.9904, 29.013]], "boundary_at_z_A": 14.51, "symbols": "Rh Rh Rh Rh Rh Rh Rh Rh Rh Rh Rh Rh Rh Rh Rh Rh Rh Rh Rh Rh Rh Rh Rh Rh Rh Rh Rh Rh Rh Rh Rh Rh Rh Rh Rh Rh Rh Rh Rh Rh Rh Rh Rh Rh Rh Rh Rh Rh Rh Rh Rh Rh Rh Rh Rh Rh Rh Rh Rh Rh Rh Rh Rh Rh Rh Rh Rh Rh Rh Rh Rh Rh Rh Rh Rh Rh Rh Rh Rh Rh Rh Rh Rh Rh Rh Rh Rh Rh Rh Rh Rh Rh Rh Rh Rh Rh Rh Rh Rh Rh Rh Rh Rh Rh Rh Rh Rh Rh Rh Rh Rh Rh Rh Rh Rh Rh Rh Rh Rh Rh Rh Rh Rh Rh Rh Rh Rh Rh Rh Rh Rh Rh Rh Rh Rh Rh Rh Rh Rh Rh Rh Rh Rh Rh Rh Rh Rh Rh Rh Rh O", "lowest_form_A": [[1.2, 3.61, 0.05], [4.21, 0.6, 1.85], [1.78, 5.39, 2.1], [0.62, 1.82, 2.1], [5.42, 4.19, 2.1], [2.99, 3.03, 2.1], [1.83, 5.38, 28.81], [4.2, 4.18, 28.82], [0.62, 3.02, 28.82], [2.99, 7.82, 28.82], [1.2, 9.62, 0.05], [4.21, 6.61, 1.85], [1.78, 11.4, 2.1], [0.62, 7.83, 2.1], [5.42, 10.2, 2.1], [2.99, 9.04, 2.1], [1.83, 11.4, 28.81], [4.2, 10.19, 28.82], [0.62, 9.03, 28.82], [2.99, 13.83, 28.82], [4.8, 2.39, 3.91], [3.61, 4.82, 3.91], [2.42, 1.2, 3.91], [-0.01, 6.01, 3.91], [1.2, 3.6, 3.95], [5.4, 4.21, 5.82], [0.6, 1.79, 5.82], [3.01, 3.0, 5.82], [4.21, 6.61, 5.82], [1.81, 5.42, 5.82], [4.81, 2.41, 7.71], [0.0, 6.01, 7.71], [2.41, 1.21, 7.72], [3.6, 4.8, 7.71], [1.2, 3.6, 7.72], [4.21, 6.6, 9.62], [1.8, 5.41, 9.61], [0.6, 1.8, 9.62], [5.41, 4.22, 9.62], [3.0, 3.01, 9.62], [4.81, 2.37, 11.46], [0.01, 6.0, 11.51], [2.4, 7.21, 11.5], [3.59, 4.81, 11.54], [1.21, 3.63, 11.52], [3.01, 2.96, 13.36], [-0.63, 4.2, 13.35], [0.59, 1.85, 13.36], [4.18, 6.81, 13.32], [1.76, 5.38, 13.59], [4.78, 2.36, 15.43], [1.18, 7.21, 15.68], [3.41, 6.02, 15.7], [0.01, 4.83, 15.67], [2.36, 3.61, 15.66], [-0.61, 6.62, 17.51], [0.58, 2.99, 17.5], [4.21, 4.18, 17.48], [3.01, 7.82, 17.51], [1.78, 5.4, 17.56], [2.41, 3.59, 19.4], [-0.01, 4.8, 19.42], [3.62, 6.0, 19.4], [-1.2, 2.39, 19.41], [1.2, 7.2, 19.42], [4.21, 4.2, 21.3], [3.01, 7.8, 21.3], [0.6, 3.0, 21.3], [1.81, 5.4, 21.31], [-0.59, 6.61, 21.31], [-1.2, 2.4, 23.2], [2.41, 3.6, 23.2], [0.01, 4.8, 23.2], [1.2, 7.21, 23.2], [3.61, 6.0, 23.2], [-0.6, 6.6, 25.09], [3.01, 7.8, 25.1], [4.22, 4.2, 25.1], [0.6, 3.0, 25.1], [1.8, 5.41, 25.1], [2.41, 3.6, 26.97], [3.62, 6.01, 27.0], [0.0, 4.82, 27.0], [1.19, 7.2, 27.0], [-1.19, 8.39, 27.0], [4.8, 8.4, 3.91], [3.61, 10.83, 3.91], [2.42, 7.21, 3.91], [-0.01, 12.02, 3.91], [1.2, 9.62, 3.95], [5.4, 10.22, 5.82], [0.6, 7.8, 5.82], [3.01, 9.01, 5.82], [4.21, 12.62, 5.82], [1.8, 11.43, 5.82], [4.82, 8.41, 7.71], [0.0, 12.02, 7.72], [2.41, 7.22, 7.71], [3.6, 10.81, 7.71], [1.19, 9.62, 7.72], [4.2, 12.6, 9.59], [1.8, 11.42, 9.61], [0.6, 7.81, 9.6], [5.41, 10.23, 9.6], [3.01, 9.02, 9.6], [4.81, 8.44, 11.46], [0.02, 12.02, 11.54], [2.4, 13.2, 11.52], [3.6, 10.83, 11.51], [1.21, 9.62, 11.51], [3.0, 9.04, 13.34], [-0.58, 10.02, 13.32], [0.61, 7.78, 13.34], [4.23, 12.63, 13.35], [1.84, 11.44, 13.58], [4.84, 8.45, 15.43], [1.25, 13.2, 15.66], [3.6, 11.98, 15.67], [0.2, 10.79, 15.7], [2.43, 9.6, 15.68], [-0.6, 12.63, 17.48], [0.6, 9.0, 17.51], [4.22, 10.2, 17.51], [3.03, 13.82, 17.5], [1.84, 11.41, 17.56], [2.41, 9.61, 19.42], [-0.01, 10.81, 19.4], [3.62, 12.02, 19.42], [-1.2, 8.41, 19.41], [1.21, 13.22, 19.4], [4.2, 10.2, 21.31], [3.01, 13.81, 21.3], [0.6, 9.01, 21.3], [1.8, 11.41, 21.31], [-0.59, 12.61, 21.31], [-1.21, 8.41, 23.2], [2.41, 9.61, 23.2], [0.01, 10.81, 23.2], [1.2, 13.22, 23.2], [3.61, 12.01, 23.2], [-0.6, 12.61, 25.09], [3.01, 13.81, 25.09], [4.22, 10.21, 25.1], [0.6, 9.01, 25.1], [1.8, 11.42, 25.1], [2.41, 9.61, 26.96], [3.62, 12.02, 27.0], [0.0, 10.82, 27.0], [1.19, 13.21, 27.0], [-1.19, 14.4, 27.0], [4.81, 5.41, 14.51]], "top_of_the_easiest_route_A": [[1.2, 3.61, 0.05], [4.21, 0.6, 1.85], [1.78, 5.39, 2.1], [0.62, 1.82, 2.1], [5.42, 4.19, 2.1], [2.99, 3.03, 2.1], [1.83, 5.38, 28.81], [4.2, 4.18, 28.82], [0.62, 3.02, 28.82], [2.99, 7.82, 28.82], [1.2, 9.62, 0.05], [4.21, 6.61, 1.85], [1.78, 11.4, 2.1], [0.62, 7.83, 2.1], [5.42, 10.2, 2.1], [2.99, 9.04, 2.1], [1.83, 11.4, 28.81], [4.2, 10.19, 28.82], [0.62, 9.03, 28.82], [2.99, 13.83, 28.82], [4.81, 2.4, 3.9], [3.62, 4.83, 3.91], [2.42, 1.2, 3.91], [-0.01, 6.02, 3.91], [1.21, 3.61, 3.94], [5.42, 4.22, 5.81], [0.62, 1.81, 5.81], [3.03, 3.02, 5.81], [4.22, 6.62, 5.81], [1.82, 5.43, 5.82], [4.83, 2.43, 7.71], [0.02, 6.03, 7.7], [2.43, 1.23, 7.71], [3.62, 4.83, 7.71], [1.22, 3.64, 7.7], [4.22, 6.64, 9.59], [1.82, 5.44, 9.6], [0.64, 1.85, 9.57], [5.44, 4.24, 9.61], [3.02, 3.04, 9.6], [4.83, 2.4, 11.46], [0.03, 6.03, 11.53], [2.44, 7.23, 11.51], [3.59, 4.87, 11.48], [1.23, 3.65, 11.52], [3.01, 3.01, 13.33], [-0.6, 4.22, 13.36], [0.62, 1.87, 13.37], [4.26, 6.65, 13.36], [1.83, 5.42, 13.62], [4.65, 2.04, 15.64], [1.17, 7.12, 15.67], [3.54, 6.0, 15.68], [-0.02, 4.77, 15.69], [2.33, 3.6, 15.66], [-0.64, 6.52, 17.55], [0.56, 2.96, 17.51], [4.16, 4.17, 17.52], [2.97, 7.77, 17.51], [1.77, 5.35, 17.55], [2.38, 3.56, 19.42], [-0.04, 4.75, 19.44], [3.59, 5.98, 19.42], [-1.23, 2.36, 19.43], [1.17, 7.17, 19.42], [4.18, 4.17, 21.31], [2.98, 7.77, 21.31], [0.58, 2.96, 21.32], [1.78, 5.37, 21.31], [-0.62, 6.58, 21.32], [-1.23, 2.37, 23.21], [2.39, 3.58, 23.21], [-0.01, 4.78, 23.21], [1.18, 7.19, 23.21], [3.59, 5.97, 23.21], [-0.61, 6.59, 25.1], [3.0, 7.78, 25.1], [4.2, 4.18, 25.1], [0.58, 2.98, 25.1], [1.79, 5.39, 25.1], [2.4, 3.59, 26.97], [3.62, 6.0, 27.01], [-0.01, 4.81, 27.01], [1.18, 7.19, 27.01], [-1.2, 8.38, 27.01], [4.81, 8.41, 3.9], [3.62, 10.84, 3.91], [2.42, 7.21, 3.91], [-0.0, 12.03, 3.91], [1.21, 9.62, 3.94], [5.41, 10.24, 5.81], [0.61, 7.82, 5.81], [3.03, 9.02, 5.81], [4.22, 12.64, 5.81], [1.82, 11.44, 5.82], [4.84, 8.43, 7.69], [0.02, 12.04, 7.7], [2.43, 7.24, 7.71], [3.62, 10.83, 7.7], [1.22, 9.64, 7.71], [4.23, 12.63, 9.6], [1.84, 11.45, 9.59], [0.63, 7.83, 9.6], [5.44, 10.25, 9.61], [3.04, 9.04, 9.59], [4.84, 8.45, 11.48], [0.06, 12.12, 11.47], [2.43, 13.24, 11.51], [3.63, 10.85, 11.52], [1.29, 9.66, 11.46], [3.05, 9.03, 13.35], [-0.53, 10.31, 13.08], [0.66, 7.84, 13.32], [4.26, 12.66, 13.36], [1.86, 11.46, 13.58], [4.79, 8.38, 15.41], [1.23, 13.2, 15.67], [3.52, 11.83, 15.65], [0.05, 10.96, 15.72], [2.33, 9.52, 15.67], [-0.64, 12.62, 17.52], [0.54, 8.95, 17.5], [4.18, 10.13, 17.51], [2.96, 13.76, 17.55], [1.77, 11.36, 17.56], [2.38, 9.56, 19.42], [-0.04, 10.77, 19.42], [3.58, 11.97, 19.44], [-1.23, 8.37, 19.42], [1.17, 13.18, 19.43], [4.18, 10.18, 21.32], [2.98, 13.78, 21.32], [0.58, 8.98, 21.31], [1.78, 11.38, 21.32], [-0.62, 12.58, 21.33], [-1.22, 8.38, 23.21], [2.39, 9.59, 23.21], [-0.01, 10.79, 23.21], [1.18, 13.2, 23.21], [3.59, 11.98, 23.21], [-0.61, 12.6, 25.1], [3.0, 13.79, 25.1], [4.21, 10.19, 25.1], [0.58, 8.99, 25.1], [1.79, 11.4, 25.1], [2.4, 9.6, 26.97], [3.62, 12.01, 27.01], [-0.01, 10.82, 27.01], [1.18, 13.2, 27.01], [-1.2, 14.39, 27.01], [5.15, 3.6, 14.76]]}, "run_times": ["search for forms and paths on the learned potential PET-MAD, 16 runs (108 to 151 atoms): 2 to 1,532 s each on 8 vCPUs (AMD EPYC, Intel Xeon).", "search for forms and paths on the learned potential PET-MAD (151 atoms): 7,329 s on 16 vCPUs (AMD EPYC).", "r²SCAN relaxations of forms, paths and saddles in the DFT code, 36 runs (150 to 151 atoms): 87 to 2,635 s each on 16 vCPUs (AMD EPYC, Intel Xeon).", "r²SCAN single point, with a search for lower electronic states, in the DFT code, 17 runs (150 to 151 atoms): 72 to 93 s each on one H100.", "PBEsol stresses of the perfect crystal, for its lattice, in the DFT code (1 atoms): 6 s on 16 vCPUs (AMD EPYC).", "PBEsol single point, with a search for lower electronic states, in the DFT code, 8 runs (108 to 151 atoms): 22 to 42 s each on one H100.", "RPBE stresses of the perfect crystal, for its lattice, in the DFT code (1 atoms): 5 s on 16 vCPUs (AMD EPYC).", "RPBE single point, with a search for lower electronic states, in the DFT code, 8 runs (108 to 151 atoms): 24 to 41 s each on one H100.", "r²SCAN single point, with a search for lower electronic states, in the DFT code, 5 runs (108 to 150 atoms): 495 to 2,627 s each on 16 vCPUs (AMD EPYC, Intel Xeon, Intel Xeon 6975P-C).", "PBEsol single point, with a search for lower electronic states, in the DFT code, 4 runs (108 to 150 atoms): 155 to 666 s each on 16 vCPUs (AMD EPYC, AMD EPYC 9R45, Intel Xeon).", "RPBE single point, with a search for lower electronic states, in the DFT code, 4 runs (108 to 150 atoms): 250 to 737 s each on 16 vCPUs (AMD EPYC, AMD EPYC 9755, AMD EPYC 9R45, Intel Xeon).", "r²SCAN relaxations of forms, paths and saddles in the DFT code, 4 runs (108 to 109 atoms): 280 to 502 s each on 8 vCPUs (AMD EPYC, AMD EPYC 9755, Intel Xeon).", "r²SCAN single point, with a search for lower electronic states, in the DFT code (108 atoms): 37 s on one H200."]}